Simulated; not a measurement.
{"material": "P6₃/mmc MnBi(10-10) on I-42m Cu₂CdGeTe₄(110)", "family": "metals on semiconductors and insulators", "design": {"substrate": "Cu2CdGeTe4", "film": "MnBi", "fit": 1}, "method": "One abrupt interface between two stoichiometric slabs in vacuum, at 0 K, with the film strained to the substrate. Indices are on the axes of each space group's standard setting. Each crystal was relaxed beforehand in r²SCAN+rVV10 in VASP. The learned potential PET-MAD ranked its faces and endings, and with D3 chose the arrangement, and but for magnetic metals and some other magnets set the film's thinning and inner displacements and each slab's far face, which DFT holds as they are. r²SCAN+rVV10 in our DFT code (PAW, 480 eV, dipole correction) relaxed up to 6 Å on each side of the interface, and the same atoms of each slab alone, for up to three pairs of endings. The values are those of the pair with the highest work of separation less the cost of its two cuts, which is the potential's less what the bare slabs gain in DFT. Band edges are those of the unstrained bulk crystals in HSE06, plus any spin–orbit shift from r²SCAN in VASP, lined up by the atoms' potentials in each slab's middle, and followed to the interface along any field there.", "check_against_measurements": {"summary": "The barriers were compared with published measurements on 249 pairs, whatever face was measured and with a pair's two barriers related by its measured gap, and were 0.45 eV off for electrons and 0.53 for holes (root mean square), with the largest misses on wide gaps. Their differences between two substrates under one metal beat predicting none, though for electrons only narrowly without the gaps of over 5 eV, but those between two metals on one substrate didn't: they were 0.44 eV off against 0.38, though 70% of those measured at 0.2 eV or more had the right sign. The works were compared with those of 62 pairs, mostly from liquid drops on ceramics or glass and then raised by 28% (the median by which the solid metals' calculated surface energies exceed their liquids' measured surface tensions), and were 0.76 J/m² too high on average, most of all on nitrides, SiC and diamond, and their differences were worse than predicting none (1.04 against 0.54 J/m²). The dipole is unchecked. Where two metals' barriers were calculated to differ by 0.65 eV or more, the measured difference was typically a third of that, so a ranking of metals is the calculation's, and may not hold in real contacts. The 25 electron barriers that were calculated at 0.6 eV or less, with 1.5 eV or more for holes, were 0.5 eV too low on average. About a fifth of the library was added after this comparison: most of its magnets, ordered alloys and semimetals, every crystal of over 24 atoms, and those with Pr, Nd or a noble gas. Eleven electron barriers with those metals, seven of them Cr's, were then 0.77 eV off, or 0.43 without Cr on BN, which was 2.2 eV too low. Three more were stopped unfinished.", "properties": {"electron barrier": {"bar": "missed, with an error in a change of substrate of 0.63 eV, against a bar of 0.40 and 1.31 for predicting no change", "least_change_taken_as_resolved": "0.65 eV"}, "hole barrier": {"bar": "missed, with an error in a change of substrate of 0.80 eV, against a bar of 0.40 and 1.71 for predicting no change", "least_change_taken_as_resolved": "0.8 eV"}}, "failed": {"a barrier's change between two metals on one substrate": "an error of 0.44 eV, against a bar of 0.40 and 0.38 for predicting no change", "work of separation": "an error in a change of 1.04 J/m², against a bar of 0.45 and 0.54 for predicting no change"}}, "known_limit": "Against measurements of liquid metals on crystals with a gap, this method's works of separation did worse than predicting no change. They are those of ideal, clean faces, and can be many times the measured ones, above all on diamond, SiC and nitrides. Our DFT code often warns that a k-mesh, which is shifted off Γ, lacks the crystal's symmetry. For 107 bulk crystals with that warning, the HSE06 gaps were within 0.1 eV of VASP's. Its effect on the slabs is untested.", "warnings": ["Spin–orbit coupling may close or invert Cu₂CdGeTe₄'s gap, which these edges don't allow for, so they may be out by a few tenths of an eV.", "r²SCAN often makes a magnetic metal's moments too large, as it may MnBi's.", "Nothing tests how far the two crystals would react in time, or whether this interface could be grown. Other faces, endings or oxygen contents can give very different values."], "caution": "Some of these results are doubtful; see the notes after them.", "substrate": {"formula": "Cu2CdGeTe4", "space_group": "I-42m", "lattice_lengths_A": [6.153, 6.153, 11.938], "face": "(110)", "cells_in_the_ending": 1, "outer_planes_before_relaxing": "CuTe, CdGeTe₂ at 2.2 Å (the cut goes through a plane of Cu₂Te₂, and leaves it partly filled, with CuTe)", "on_the_relaxed_bare_face": "each element's outermost atom lies at a depth of 0.0 Å for Te, 0.8 Å for Cu, 2.1 Å for Ge and 2.8 Å for Cd", "hse06_gap_eV": 0.53, "r2scan_rvv10_gap_without_spin_orbit_coupling_eV": 0.16, "spin_orbit_coupling_included": true, "bare_ionisation_energy_eV": 5.18, "bare_electron_affinity_eV": 4.65}, "film": {"formula": "MnBi", "space_group": "P6_3/mmc", "lattice_lengths_A": [4.28, 4.28, 5.998], "face": "(10-10)", "cells_in_the_ending": 1, "outer_planes_before_relaxing": "Bi, Mn₂ at 1.2 Å, Bi at 2.5 Å", "on_the_relaxed_bare_face": "each element's outermost atom lies at a depth of 0.0 Å for Bi and 1.3 Å for Mn", "note": "The lattice lengths are the unstrained crystal's, and the bare levels the strained film's.", "bare_work_function_eV": 4.39}, "fit": "2 cells of MnBi(10-10) on 1 of Cu₂CdGeTe₄(110), with [1-213] along [1-11], in 51.9 Å² and 80 atoms; the film is strained by +1.7% and −0.5% in the plane and −0.6% along its normal", "values": {"electron_barrier_eV": 0.2, "hole_barrier_eV": 0.32, "work_of_separation_J_per_m2": 0.76, "shortest_distance_across_A": 2.59, "interface_dipole_eV": -0.46}, "standard_errors": {"electron_barrier_eV": 0.2, "hole_barrier_eV": 0.2, "interface_dipole_eV": 0.2}, "definitions": {"electron_barrier_eV": "The substrate's conduction edge less the Fermi level.", "hole_barrier_eV": "The Fermi level less the substrate's valence edge.", "work_of_separation_J_per_m2": "The energy to part the interface into two relaxed slabs, with the film still strained.", "shortest_distance_across_A": "The shortest distance between an atom of the substrate and one of the film.", "interface_dipole_eV": "How far joining raises the film's levels against the substrate's, from where a common vacuum level puts them.", "standard_errors": "Rough allowances for tied endings, a field in a slab, charge in r²SCAN's bands or a semimetal's gap on the k-mesh. They aren't statistical, and leave out the method's own error."}, "search": ["the learned potential PET-MAD, with D3's dispersion, relaxed 32 placings, and has a work of separation of 1.21 J/m² for this one", "Cu₂CdGeTe₄ ends, before relaxing and in one cell of its face, in CuTe, CdGeTe₂ at 2.2 Å (the cut goes through a plane of Cu₂Te₂, and leaves it partly filled, with CuTe)", "MnBi ends, before relaxing and in one cell of its face, in Bi, Mn₂ at 1.2 Å, Bi at 2.5 Å", "the potential has no spin, and was given Ti in place of Mn", "in the search, magnetic MnBi kept its bulk's structure throughout"], "other_endings": [], "bonding": "shortest distance across 2.59 Å (Mn–Cu, the film's atom first); contacts within 1.17 times their covalent radii and 0.7 Å of both atoms' shortest: Mn–Cu 3.9 per nm² at 2.59–2.65 Å, Mn–Te 3.9 per nm² at 2.70 Å, Bi–Ge 1.9 per nm² at 2.91 Å, Bi–Cd 1.9 per nm² at 2.97 Å, Bi–Cu 5.8 per nm² at 3.10–3.24 Å", "magnetism": ["bulk MnBi is ferromagnetic, with 4.0 µB on Mn and 3.9 µB for each formula unit, which came lowest from 6 collinear starts in VASP's r²SCAN before it was relaxed, by 113 meV for each magnetic atom; longer and non-collinear orders weren't tried, and the real crystal's may differ", "in our DFT code's spheres, which differ from VASP's, its magnetic atoms nearest the interface have 3.9 to 4.0 µB on Mn, against 4.2 µB on Mn at the bare face; inside the slab they have 4.1 µB on Mn", "with spins started as in the bulk, the joined cell has 62.3 µB, and its parts 62.8"], "moments_of_the_structures_atoms_bohr_magnetons": [0.0, 0.0, 0.0, 0.0, 0.0, 0.0, 0.0, 0.0, 0.0, 0.0, 0.0, 0.0, 0.0, 0.0, 0.0, 0.0, 0.0, 0.0, 0.0, 0.0, 0.0, 0.0, 0.0, 0.0, 0.0, 0.0, 0.0, -0.0, 0.0, 0.0, 0.0, 0.0, 0.0, 0.0, 0.0, 0.0, 0.0, 0.0, 0.0, 0.01, 0.0, 0.01, 0.01, 0.01, 0.0, -0.02, -0.09, 0.0, -0.25, 4.21, 4.21, -0.17, -0.16, 4.07, 4.08, -0.17, -0.16, 4.05, 4.06, -0.18, -0.17, 3.94, 3.92, -0.14, -0.26, 4.21, 4.21, -0.17, -0.17, 4.08, 4.07, -0.17, -0.16, 4.08, 4.11, -0.16, -0.16, 4.0, 3.93, -0.18], "structure": {"cell_A": [[7.386, 0.0, 0.0], [-2.261, 7.032, 0.0], [0.0, 0.0, 53.76]], "symbols": "Cu Te Cd Ge Te Te Te Cu Cu Te Cd Ge Te Te Te Cu Cu Te Cd Ge Te Te Te Cu Cu Te Cd Ge Te Te Te Cu Cu Te Cd Ge Te Te Te Cu Cu Te Cd Ge Te Te Te Cu Bi Mn Mn Bi Bi Mn Mn Bi Bi Mn Mn Bi Bi Mn Mn Bi Bi Mn Mn Bi Bi Mn Mn Bi Bi Mn Mn Bi Bi Mn Mn Bi", "substrate_atoms": 48, "positions_from_the_learned_potential_A": [[4.34, 0.61, 7.42], [6.55, 1.07, 6.62], [3.1, 3.44, 9.46], [5.1, 7.03, 8.78], [2.54, 0.74, 9.04], [5.49, 4.44, 8.57], [6.14, 0.99, 10.91], [6.12, 3.59, 10.92], [1.56, 7.01, 11.13], [1.21, 4.49, 11.2], [-2.26, 7.03, 13.23], [2.56, 3.52, 13.23], [5.1, 4.21, 13.23], [2.68, 0.89, 13.23], [1.23, 4.48, 15.29], [1.43, 7.03, 15.41], [-1.13, 3.52, 15.41], [6.06, 0.97, 15.53], [2.56, 3.52, 17.58], [-2.26, 7.03, 17.58], [2.54, 0.69, 17.58], [5.25, 4.41, 17.58], [6.06, 0.97, 19.64], [-1.13, 3.52, 19.76], [1.43, 7.03, 19.76], [1.23, 4.48, 19.88], [-2.26, 7.03, 21.94], [2.56, 3.52, 21.94], [5.1, 4.21, 21.94], [2.68, 0.89, 21.94], [1.23, 4.48, 23.99], [1.43, 7.03, 24.11], [-1.13, 3.52, 24.11], [6.06, 0.97, 24.23], [2.56, 3.52, 26.29], [-2.26, 7.03, 26.29], [2.54, 0.69, 26.29], [5.25, 4.41, 26.29], [6.08, 0.98, 28.37], [-1.08, 3.54, 28.47], [1.52, 6.98, 28.35], [1.3, 4.48, 28.63], [4.97, 6.89, 30.72], [2.56, 3.56, 30.85], [5.24, 4.02, 30.79], [2.45, 1.04, 30.18], [0.64, 6.33, 32.63], [-0.98, 4.27, 33.22], [0.74, 6.6, 47.14], [-1.75, 5.72, 45.92], [0.66, 3.96, 45.92], [0.59, 1.33, 44.69], [-0.55, 4.84, 43.46], [4.35, 3.96, 42.23], [-0.62, 2.21, 42.23], [1.87, 3.08, 41.01], [0.74, 6.6, 39.78], [-1.75, 5.72, 38.55], [0.66, 3.96, 38.55], [0.59, 1.33, 37.32], [-0.55, 4.84, 36.1], [1.79, 0.45, 34.87], [1.94, 5.72, 34.87], [1.87, 3.08, 33.64], [5.56, 3.08, 47.14], [3.07, 2.21, 45.92], [5.48, 0.45, 45.92], [3.15, 4.84, 44.69], [4.28, 1.33, 43.46], [1.79, 0.45, 42.23], [1.94, 5.72, 42.23], [4.43, 6.6, 41.01], [5.56, 3.08, 39.78], [3.07, 2.21, 38.55], [5.48, 0.45, 38.55], [3.15, 4.84, 37.32], [4.28, 1.33, 36.1], [4.35, 3.96, 34.87], [-0.62, 2.21, 34.87], [4.43, 6.6, 33.64]], "relaxed_positions_A": [[4.34, 0.61, 7.42], [6.55, 1.07, 6.62], [3.1, 3.44, 9.46], [5.1, 7.03, 8.78], [2.54, 0.74, 9.04], [5.49, 4.44, 8.57], [6.14, 0.99, 10.91], [6.12, 3.59, 10.92], [1.56, 7.01, 11.13], [1.21, 4.49, 11.2], [-2.26, 7.03, 13.23], [2.56, 3.52, 13.23], [5.1, 4.21, 13.23], [2.68, 0.89, 13.23], [1.23, 4.48, 15.29], [1.43, 7.03, 15.41], [-1.13, 3.52, 15.41], [6.06, 0.97, 15.53], [2.56, 3.52, 17.58], [-2.26, 7.03, 17.58], [2.54, 0.69, 17.58], [5.25, 4.41, 17.58], [6.06, 0.97, 19.64], [-1.13, 3.52, 19.76], [1.43, 7.03, 19.76], [1.23, 4.48, 19.88], [-2.26, 7.03, 21.94], [2.56, 3.52, 21.94], [5.1, 4.21, 21.94], [2.68, 0.89, 21.94], [1.23, 4.48, 23.99], [1.43, 7.03, 24.11], [-1.13, 3.52, 24.11], [6.06, 0.97, 24.23], [2.56, 3.52, 26.29], [-2.26, 7.03, 26.29], [2.54, 0.69, 26.29], [5.25, 4.41, 26.29], [6.05, 0.98, 28.33], [-1.07, 3.55, 28.46], [1.51, 6.94, 28.35], [1.31, 4.44, 28.67], [4.91, 6.86, 30.68], [2.55, 3.49, 30.9], [5.2, 4.0, 30.75], [2.4, 0.96, 30.19], [0.69, 6.22, 32.65], [-1.03, 4.22, 33.11], [0.75, 6.61, 47.14], [-1.74, 5.73, 45.92], [0.67, 3.97, 45.92], [0.6, 1.33, 44.69], [-0.54, 4.85, 43.46], [4.36, 3.97, 42.23], [-0.61, 2.21, 42.23], [1.88, 3.09, 41.01], [0.75, 6.61, 39.78], [-1.73, 5.73, 38.54], [0.66, 3.97, 38.54], [0.61, 1.33, 37.3], [-0.5, 4.88, 36.09], [1.78, 0.41, 34.76], [2.03, 5.77, 34.94], [1.84, 3.15, 33.71], [5.57, 3.09, 47.14], [3.08, 2.21, 45.92], [5.49, 0.46, 45.92], [3.16, 4.85, 44.69], [4.29, 1.33, 43.46], [1.8, 0.46, 42.23], [1.95, 5.73, 42.23], [4.44, 6.61, 41.01], [5.57, 3.09, 39.78], [3.08, 2.21, 38.55], [5.49, 0.48, 38.5], [3.17, 4.85, 37.38], [4.25, 1.4, 36.01], [4.42, 4.05, 34.83], [-0.65, 2.27, 34.86], [4.38, 6.73, 33.61]], "largest_force_eV_per_A": 0.078}, "notes_on_the_results": {"warnings": ["Cu₂CdGeTe₄'s bare levels, and so the dipole, are those of its partly filled plane, and may be far from a real surface's. So may the line-up, where the crystals hardly bond.", "The Fermi level has reached r²SCAN's own conduction band, whose carriers hold it back, so the barriers are less sure. The edges are read just behind the relaxed atoms.", "The joined cell has rearranged, moving an atom of Te in Cu₂CdGeTe₄ by 1.8 Å, and another search could end elsewhere.", "The crystals have begun to react or mix, and the values include that. These atoms have lost at least half of their shortest bonds to their own crystal, and are bonded to the other: 1 Te of Cu₂CdGeTe₄ (from Ge to Mn)."]}, "run_times": ["structure search with the learned potential PET-MAD and D3 (80 atoms): 109 s on 16 vCPUs (Intel Xeon).", "r²SCAN+rVV10 potentials and edges of a bulk crystal in our DFT code (8 atoms): 7 s on 16 vCPUs (AMD EPYC).", "HSE06 band edges of a bulk crystal in our DFT code (8 atoms): 37 s on 16 vCPUs (AMD EPYC).", "r²SCAN+rVV10 relaxation of a slab in our DFT code, 3 runs (32 to 80 atoms): 62 to 535 s each on 16 vCPUs (AMD EPYC).", "r²SCAN+rVV10 single point of a slab in our DFT code (80 atoms): 597 s on 60 vCPUs (Intel Xeon).", "r²SCAN+rVV10 single point of a slab in our DFT code, 2 runs (32 to 48 atoms): 122 to 218 s each on 16 vCPUs (AMD EPYC)."]}